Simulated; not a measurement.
{"formula": "CsTiAt3", "space_group": "P6_3/mmc", "property": "magnetic ground state among collinear orders", "method": {"name": "r²SCAN+rVV10", "program": "dft", "known_error": "On insulators without a U in our tests, it told rightly whether a magnet has a net moment or is an antiferromagnet in 124 of 135, missed measured ordered moments by 0.4 μB on average, and gave an order to 9 of 22 that really have none."}, "notes": ["The moments are spins alone, and a site's is that within a sphere whose radius is about 0.4 of its atom's shortest bond.", "The values with spin–orbit coupling rest on a further run, with no atom moved and the spins started along c. All the others leave it out.", "Nearly all the compounds of At from which the hull is built are copies of like elements' compounds, so a missing competing phase is likelier than usual.", "Spin–orbit coupling, left out unless a result names it, is strong in At. In our r²SCAN tests it raised four astatides' formation energies by 0.2 eV per At atom, lowered KAtF₄'s by as much, and narrowed the astatides' gaps by up to 0.9 eV.", "Without a U, the gap in r²SCAN+rVV10 of a compound with moments on an open d shell can be several times too narrow."], "caution": "Some of these results are doubtful; see the notes after them.", "structure": {"cell": {"a": 8.389, "c": 6.884}, "sites": [["Cs", "2c", "1/3", "2/3", 0.25], ["Ti", "2a", 0, 0, 0], ["At", "6h", 0.8314, 0.6628, 0.25]], "relaxed_in": "r²SCAN+rVV10", "starting_structure": "a guess, made by putting other elements into another crystal's structure, with its cell estimated from like compounds, by learned potentials and a fit to DFT's volumes"}, "values": {"magnetic_order": "antiferromagnetic", "kind_of_order_is_decided_in_this_method": true, "net_moment_μB_per_formula_unit": 0.0, "site_moments_μB": {"Ti": [1.61, -1.61]}, "with_spin_orbit": {"sizes_of_spin_moments_μB": {"Ti": 1.61}}, "without_it_on_the_same_k_points": {"sizes_of_spin_moments_μB": {"Ti": 1.61}}, "list_of_orders": [{"order": "the ground state's order (spins opposed in all of the Ti–Ti pairs at 3.51 Å and 2/3 at 8.31 Å)", "energy_meV_per_magnetic_atom": -112}, {"order": "parallel spins", "energy_meV_per_magnetic_atom": 0}, {"order": "spins opposed in none of the Ti–Ti pairs at 3.51 Å and 2/3 at 8.31 Å", "energy_meV_per_magnetic_atom": 7.1}, {"order": "spins opposed in half of the Ti–Ti pairs at 3.51 Å and 2/3 at 8.31 Å", "energy_meV_per_magnetic_atom": 29}]}, "ground_state": {"method": "r²SCAN+rVV10", "program": "dft", "energy_above_hull_meV_per_atom": 0}, "notes_on_the_results": {"notes": ["By their coarse meshes of k-points, the list's energies can be several meV off.", "Spins are opposed in all of the Ti–Ti pairs at 3.44 Å. The spins form alternating (102) layers, 3.1 Å apart.", "This is the lowest state found from seven collinear starts. The list's distances and energies, per Ti, are from rougher runs with fewer k-points, on the structure relaxed from parallel spins. With the two compared states relaxed and with the full k-points, this state lies 123 meV per Ti below parallel spins. The list leaves out further states, from +55 up. In the list, the states at 0, +7.1 and +29 are metals.", "By our own fit to the orders' energies, the couplings compete. So a non-collinear order, which this search leaves out, is likely to be lower.", "In its magnetic order, a distortion shifts atoms by up to 0.02 Å, which is averaged out in the structure that is given.", "The ground state's band edges weren't searched for again with spin–orbit coupling, so its gap with that may be too wide."]}}